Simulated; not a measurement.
{"film": "amorphous In–Ga–Zn oxide (In:Ga:Zn = 1:3:6)", "defect": "one F in place of an O", "series": "F atoms in place of O in amorphous In–Ga–Zn oxide (In:Ga:Zn = 1:3:6), from site to site", "method": "Plane-wave PAW DFT in our DFT code, at the one k-point (¼, ¼, ¼) and at the film's own fixed lattice. r²SCAN found the structures, with the middle of a smooth cutoff at 330 eV in the searches and then at 540 eV. HSE06, DD-PBE0 and HISS are single points at those structures, at 510 eV. DD-PBE0 has 1/ε∞ = 0.288 of exact exchange, by the film's calculated ε∞, and HISS is a double range-separated hybrid. An even number of electrons was relaxed without spin, and then tested for a lower magnetic state in r²SCAN, but not in the hybrids. \"HSE06, relaxed\" is no single point, but has each structure converged again in HSE06. At each charge DFT relaxed starting structures about the site. Where a first round of those gave a form of the wanted sort, with an even number of electrons, a learned potential proposed more. The lowest form of that sort was taken, which needn't be the lowest in the cell. Where hops were searched, it then settled, step by step, into any lower minimum that it reaches with its charge kept, either over less than 0.2 eV or, if that minimum is no hop away, by a way no higher than its lowest hop. The film wasn't annealed about it. At +1 it's the ion F⁻ at the chosen O's site, or within 2.5 Å of it. At −1, r²SCAN searched for a form that traps two further electrons on metals, of which one lies within 4.2 Å of that site or of the ion. Where there is none, or the level (+1/−1) lies over the conduction edge, it's a shallow donor as far as this search shows, and any such trap is at most metastable. Its starts had the ion at or beside its site, so that form and level are for an ion that has had no time to diffuse away. Parting into a neutral vacancy and a distant ion is often lower, and is estimated apart, where both were calculated. That adds the vacancy's formation energy to that of the added ion that is its cell's lowest in r²SCAN, with no interaction or barrier. Charge 0 wasn't searched, since all three traps of one electron that we tested gave it to the band in a larger cell. A hop moves the defect by over 1.5 Å, or changes which anions are bonded to each other. It keeps its charge all the way, and in r²SCAN has a barrier back of at least 0.15 eV. Ways on which the charge leaves for a band weren't aimed at, and don't count. A move of under 2.5 Å counts only if the ion both loses a metal and gains one. Changing places with an O was hardly searched. A hop may only cross the void that it's in, and leaving that can take several times as much, so the lowest doesn't show how mobile it is. Its hops were aimed at places between the film's atoms. Most leave its own site vacant, though an O may move in. Those by way of a second vacancy, which may be far lower, weren't searched. A hop's barrier is r²SCAN's highest saddle over the start, with no zero-point energy or correction for images. Where it has several, those within 0.1 eV of that one were tested too, and some lower ones, as where its prefactor is large. Its rate adds the waiting time over any of them that lengthens the wait by a quarter or more in some method. An untested one may still be the slowest. A rate is along that one way, and counts no time in any minimum but the start. A hop's end may fall further. A single hop may be undone, so these aren't the activation energies of diffusion. Climbing-image nudged elastic bands (NEBs) ran towards the likeliest neighbouring minima. A saddle was sought at each hump, and any that converged was relaxed down both sides, until saddles, or NEBs with no hump, joined the two ends, or a few rounds had run. The lowest hops found are given, with each sort of end in turn. Rates are from harmonic transition-state theory with quantum modes and no thermal expansion, times Skodje and Truhlar's tunnelling factor for a parabolic barrier. A prefactor is one saddle's rate divided by exp(−barrier/kT), so it includes the zero-point energy, which the barrier leaves out. Every method's rate has r²SCAN's prefactor, in which any other mode within 15 cm⁻¹ of zero counts as 15. The modes are the whole cell's, at the lower cutoff. Structures and charges are r²SCAN's. A way that was still unjoined after a few rounds of NEBs was dropped, unless those put it under every joined hop, in which case more were run. In, Ga and Zn count as bonded to O, F or N within 2.65, 2.35 and 2.5 Å, and to Cl within 0.35 more. Two anions are bonded within 2.1 Å, or 2.3 with Cl. A metal's count of O leaves out an added O₂. Its bond to O is broken or made if it passes that length by 0.15 Å on both sides.", "film's_making": "The film is modelled by 8 cubic, periodic and stoichiometric cells of 154 atoms, with no surface and no hydrogen of their own. A learned potential cooled each from a melt, at 10 K/ps from 1,900 to 700 K, at no pressure. r²SCAN relaxed the cells to zero pressure, though a cube keeps a shear stress of about 1 GPa, and aged them: it put a vacancy (neutral, and +2) or a proton at each O, or a hydride beside each metal atom, relaxed, undid that and relaxed again, and kept any form that was over 0.04 eV lower with no O–O or metal–metal bond. A wider search can still find lower ones. A sputtered or ALD film isn't made so, and its structure may differ.", "known_errors": "At 14 sites of seven such defects in two compositions, r²SCAN's search was repeated with about twice the starts and paths. Two, of F and Cl in an O's place, found lower starts and hadn't ended. Of the others' 14 lowest barriers, eight stayed within 0.05 eV, and six fell, by 3 to 23%, so a lower hop is often missed. Converged again in cells four times as large, in r²SCAN at the lower cutoff, 13 barriers moved by 0.06 eV (root mean square; 4% of their mean), and one of them by about 20%. Another, which moves 26 atoms, didn't converge there. At the same structures, 94 r²SCAN barriers, none of them O₂'s, differed in VASP by 0.05 eV (root mean square; 4% of their mean), and the oxide ion's by 9%. Against the RPA at the same structures, 131 barriers of F, Cl, N₂ and the oxide ion differed by 8% in r²SCAN, 4% in HSE06, 5% in DD-PBE0 and 14% in HISS (root mean squares, over their mean of 1.3 eV). These defects' prefactors weren't tested, and nor was the harmonic approximation.", "lab_check": "We know of no measured barrier or rate that is surely this defect's, so these values are unchecked.", "cell": {"atoms": "In7 Ga21 Zn42 O84", "side_Å": 12.59, "film's_density_g/cm³": 5.44}, "site": "cell 7, site 73 (Zn4), an O that was chosen at random, apart from its cell's others", "charges": [{"charge": "+1", "start": {"it_is": "a fluoride ion", "its_anions": [{"atom": "F", "its_metals_(and_how_many_O_each_has)": "Zn at 2.01 Å (3 O), Zn at 2.05 Å (3 O), Zn at 2.10 Å (3 O)", "Bader_charge_e": -0.79}]}, "search": "18 relaxations at neighbouring places, 11 NEBs and 10 saddles, some of which may be the same", "hops": [{"hop": "F moves to another place", "its_move_Å": 3.19, "its_metals": {"kept": "Zn", "lost": "Zn2", "gained": "Zn2"}, "from_its_site_at_the_start_and_the_end_Å": [0.6, 3.4], "an_O_ends_within_1_Å_of_where_it_was": false, "saddles_on_the_way": 2, "film's_change": {"furthest_move": "F by 3.19 Å", "move_over_0.5_Å": "1 F, 5 O and 2 Zn", "bonds_broken": "1 Zn–O", "bonds_made": "1 In–O and 1 Zn–O"}, "saddle": {"its_unstable_mode_moves_most": "F", "its_anions": [{"atom": "F", "its_metals_(and_how_many_O_each_has)": "Zn at 1.89 Å (2 O), Zn at 2.10 Å (3 O)", "Bader_charge_e": -0.78}], "atoms_within_3.5_Å_of_the_moving_F_xyz": "F 0.00 0.00 0.00; Zn 0.61 1.71 -0.50; Zn -0.02 -1.07 1.80; O -0.99 -2.33 0.73; O -0.80 2.56 0.32; O 2.66 -0.64 -0.47; Zn -2.56 -1.53 0.11; Ga -2.45 1.86 0.00; O 0.64 -2.15 -2.14; O 1.60 -0.49 2.73; O -3.28 0.21 -0.02; Ga 2.12 -2.31 -1.01; Zn 0.79 -0.57 -3.15; O -1.63 -0.66 2.86; Zn 3.09 -0.16 1.37; O 2.25 2.45 -0.97", "imaginary_wavenumber_cm⁻¹": 44}, "end": {"it_is": "a fluoride ion", "its_anions": [{"atom": "F", "its_metals_(and_how_many_O_each_has)": "Zn at 1.98 Å (2 O), Zn at 2.11 Å (4 O), Zn at 2.17 Å (3 O)", "Bader_charge_e": -0.79}]}, "end_over_the_start_eV": {"r²SCAN": 1.81, "HSE06": 1.96, "DD-PBE0": 1.99, "HISS": 2.11, "HSE06, relaxed": 1.96}, "barrier_eV": {"r²SCAN": 2.03, "HSE06": 2.14, "DD-PBE0": 2.18, "HISS": 2.31, "HSE06, relaxed": 2.13}, "barrier's_range_across_methods": {"eV": 0.28, "percent_of_their_mean": 13}, "zero-point_change_eV": 0.0, "rates": {"100 °C": {"prefactor_THz": 8.3, "log10_of_the_rate_per_second": {"r²SCAN": -14.5, "HSE06": -16.0, "DD-PBE0": -16.6, "HISS": -18.3, "HSE06, relaxed": -15.9}, "range_in_decades": 3.8}, "250 °C": {"prefactor_THz": 8.8, "log10_of_the_rate_per_second": {"r²SCAN": -6.6, "HSE06": -7.7, "DD-PBE0": -8.1, "HISS": -9.3, "HSE06, relaxed": -7.6}, "range_in_decades": 2.7}, "400 °C": {"prefactor_THz": 9.0, "log10_of_the_rate_per_second": {"r²SCAN": -2.2, "HSE06": -3.1, "DD-PBE0": -3.4, "HISS": -4.3, "HSE06, relaxed": -3.0}, "range_in_decades": 2.1}}}], "barriers_of_the_other_hops_that_were_found,_in_r²SCAN_at_the_lower_cutoff_eV": [2.16, 2.52, 2.78, 2.9]}], "note_on_the_runs": "A run of rough relaxations has up to four, with the time of all and the steps of the longest.", "run_times": ["rough r²SCAN relaxations of a search, in our DFT code, 5 runs (154 atoms): 231 to 1,143 s each on 4 vCPUs (AMD EPYC, Intel Xeon).", "rough r²SCAN bands, with their saddles and descents, in our DFT code, 11 runs (154 atoms): 122 to 3,532 s each on 4 vCPUs (AMD EPYC, Intel Xeon).", "r²SCAN saddle search and single point, in our DFT code (154 atoms): 237 s on 8 vCPUs (Intel Xeon).", "single points in HSE06, DD-PBE0, HISS, with the search for lower states, in our DFT code, 2 runs (154 atoms): 592 to 838 s each on 16 vCPUs (AMD EPYC).", "HSE06 saddle search and single point, in our DFT code (154 atoms): 1,096 s on 16 vCPUs (AMD EPYC).", "r²SCAN relaxation and single point, in our DFT code (154 atoms): 608 s on 8 vCPUs (Intel Xeon).", "HSE06 relaxation and single point, in our DFT code (154 atoms): 392 s on 16 vCPUs (AMD EPYC).", "the whole cell's rough r²SCAN force constants, by finite differences, in our DFT code, 2 runs (154 atoms): 203 to 219 s each on one H100."]}